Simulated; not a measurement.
{"reaction": "RuO4 + SiH4 → RuO3(SiH3)(OH)", "what": "Addition in the gas: the H–SiH3 bond of SiH4 adds across Ru=O, with SiH3 going to Ru.", "about": "One reaction of two uncharged molecules in the gas. The first is a precursor for atomic layer or chemical vapour deposition, a fragment of one or the product of its earlier exchanges, and the other a co-reactant, etchant, by-product or radical that it may meet. Such reactions run where doses overlap, and are only analogues of those on a surface. The reaction was listed by rule, so the same pair may react faster in another way, and its molecules may never have been made. Each is taken as a monomer, though some, such as BH3 and many of Al's, dimerise. Formulas show which atoms are joined, and no multiple bonds.", "method": {"program": "PySCF 2.15.1, in Gaussian basis sets with density fitting. Elements beyond Kr have scalar-relativistic core potentials, and lighter ones no relativity.", "search": "The learned potential OrbMol-v2 searched each molecule's shapes, conformers and spins. It sought the path from random guesses with the bonds half made, and by drawing the free molecules together, and followed each saddle down on both sides. Isomers of one complex are taken to interconvert freely.", "structures": "The lowest few forms of each molecule and the lowest path's saddles were relaxed in ωB97X-D3(BJ), in def2-TZVP with def2-SVP on C and H. So were that path's intermediates, and the reactants' complex and the deepest one where the potential binds them by over 34 kJ/mol, in one whole spin. That functional also gave the harmonic vibrations (by finite differences), the dipoles, the Mayer bond orders and the Hirshfeld charges, whose free atoms are spherical, spin-restricted Hartree–Fock ones."}, "no_result": "No minimum was found in which RuO3(SiH3)(OH) stays as it's written. In ωB97X-D3(BJ) its one start relaxed to a form in which a new O–Si bond has formed. So no path was sought.", "run_times": ["search over shapes, conformers and spins, with the learned potential OrbMol-v2, 3 runs (5 to 10 atoms): 13 to 30 s each on 4 vCPUs (AMD EPYC, Intel Xeon).", "ωB97X-D3(BJ) relaxations and vibrations, and single points in four functionals, in PySCF, 3 runs (5 to 10 atoms): 175 to 1,691 s each on 8 vCPUs (AMD EPYC).", "ωB97X-D3(BJ) relaxations and vibrations, and single points in four functionals, in PySCF (5 atoms): 24 s on 4 vCPUs (AMD EPYC)."]}